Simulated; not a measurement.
{"formula": "LiRa4Bi3O12", "space_group": "Im-3m", "property": "Bader charges", "method": {"name": "r²SCAN, with Bader's analysis of the density", "program": "our DFT code", "known_error": "In our tests on over 100 crystals, our DFT code's and VASP's mean charges of an element differed by 0.01 e in the median, and by about 0.3 e at most, in perchlorates, where our DFT code's match a calculation with all the electrons."}, "notes": ["Sites are numbered by element in the order of the structure's list, and are given only where an element's atoms differ by 0.05 e or more.", "A Bader charge is not an oxidation state: in a salt it's usually smaller, and in an alloy it also counts how the atoms share the space.", "Our own script averages the atoms' charges, and gives any maximum of the density on a bond between two like atoms of a non-metal or metalloid to those atoms.", "The values leave out spin–orbit coupling.", "The remaining notes are on the crystal's structure and ground state.", "Nearly all the compounds of Ra from which the hull is built are copies of like elements' compounds, so a missing competing phase is likelier than usual."], "structure": {"cell": {"a": 8.614}, "sites": [["Li", "2a", 0, 0, 0], ["Ra", "8c", 0.25, 0.25, 0.25], ["Bi", "6b", 0, 0.5, 0.5], ["O", "12d", 0.25, 0, 0.5], ["O", "12e", 0.2652, 0, 0]], "relaxed_in": "r²SCAN", "starting_structure": "a guess, made by putting other elements into another crystal's structure, with its cell estimated from like compounds, by learned potentials and a fit to DFT's volumes"}, "values": {"mean_charges_e": {"Li": 0.93, "Ra": 1.64, "Bi": 2.54, "O": -1.26}, "charges_of_unlike_sites_e": {"O1": -1.31, "O2": -1.21}, "mean_basin_volumes_Å3": {"Li": 3.7, "Ra": 26.0, "Bi": 12.2, "O": 14.6}}, "ground_state": {"method": "r²SCAN", "program": "our DFT code", "energy_above_hull_meV_per_atom": 0, "magnetic_order": "none"}, "notes_on_the_results": {"notes": ["The remaining notes are on the crystal's structure and ground state.", "At its size, the gap in r²SCAN is typically 20 to 40% too narrow, by our tests, and can be under half the real one."]}, "run_times": {"this_property": ["Our DFT code, r²SCAN single point with Bader charges (20 atoms, 5×5×5 k-mesh): 36 s on 4 vCPUs (Intel Xeon)."]}}